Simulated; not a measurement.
{"material": "F-43m BN(110) on P6₃/mmc MoSe₂(0001)", "family": "junctions of semiconductors and insulators", "design": {"substrate": "MoSe2", "film": "BN F-43m", "fit": 1}, "method": "One abrupt interface between two stoichiometric slabs in vacuum, at 0 K, with the film strained to the substrate. Indices are on the axes of each space group's standard setting. Each crystal was relaxed beforehand in r²SCAN+rVV10 in VASP. The learned potential PET-MAD ranked its faces and endings, and with D3 chose the arrangement, and but for magnetic metals and some other magnets set the film's thinning and inner displacements and each slab's far face, which DFT holds as they are. r²SCAN+rVV10 in our DFT code (PAW, 480 eV, dipole correction) relaxed up to 6 Å on each side of the interface, and the same atoms of each slab alone, for up to three pairs of endings. The values are those of the pair with the highest work of separation less the cost of its two cuts, which is the potential's less what the bare slabs gain in DFT. Band edges are those of the unstrained bulk crystals in HSE06, plus any spin–orbit shift from r²SCAN in VASP, lined up by the atoms' potentials in each slab's middle, and followed to the interface along any field there.", "check_against_measurements": {"summary": "The valence offsets were compared with published measurements on 103 pairs, whatever face was measured, and the conduction offsets on 40, many of them derived from measured gaps. They were 0.91 and 0.93 eV off (root mean square). Half of the valence offsets were within 0.38 eV, but 19 missed by over 1 eV, and the worst by 3.9 eV. Sorted afterwards, those with a face that is said to be made neutral by a partly filled plane, or with a warning of a field, did no better than predicting no change, and those with a gap of over 6 eV were about 1.2 eV off. The work and the dipole are unchecked. About a fifth of the library was added after this comparison: most of its magnets, ordered alloys and semimetals, every crystal of over 24 atoms, and those with Pr, Nd or a noble gas.", "properties": {"valence offset": {"bar": "missed, with a mean error in a change of 0.92 eV, against a bar of 0.35 and 1.76 for predicting no change", "least_change_taken_as_resolved": "0.95 eV"}, "conduction offset": {"bar": "missed, with a mean error in a change of 0.70 eV, against a bar of 0.35 and 1.42 for predicting no change", "least_change_taken_as_resolved": "0.95 eV"}}}, "known_limit": "Our DFT code often warns that a k-mesh, which is shifted off Γ, lacks the crystal's symmetry. For 107 bulk crystals with that warning, the HSE06 gaps were within 0.1 eV of VASP's. Its effect on the slabs is untested.", "warnings": ["Nothing tests how far the two crystals would react in time, or whether this interface could be grown. Other faces, endings or oxygen contents can give very different values."], "substrate": {"formula": "MoSe2", "space_group": "P6_3/mmc", "lattice_lengths_A": [3.31, 3.31, 13.126], "face": "(0001)", "cells_in_the_ending": 1, "outer_planes_before_relaxing": "Se, Mo at 1.7 Å", "on_the_relaxed_bare_face": "each element's outermost atom lies at a depth of 0.0 Å for Se and 1.7 Å for Mo", "hse06_gap_eV": 1.4, "r2scan_rvv10_gap_without_spin_orbit_coupling_eV": 1.0, "spin_orbit_coupling_included": true, "bare_ionisation_energy_eV": 5.4, "bare_electron_affinity_eV": 4.0}, "film": {"formula": "BN", "space_group": "F-43m", "lattice_lengths_A": [3.611, 3.611, 3.611], "face": "(110)", "cells_in_the_ending": 1, "outer_planes_before_relaxing": "BN, BN at 1.3 Å, BN at 2.6 Å", "on_the_relaxed_bare_face": "each element's outermost atom lies at a depth of 0.0 Å for N and 0.2 Å for B", "note": "The lattice lengths are the unstrained crystal's, and the bare levels the strained film's.", "hse06_gap_eV": 5.79, "r2scan_rvv10_gap_without_spin_orbit_coupling_eV": 4.96, "spin_orbit_coupling_included": false, "bare_ionisation_energy_eV": 8.04, "bare_electron_affinity_eV": 2.25}, "fit": "8 cells of BN(110) on 8 of MoSe₂(0001), with [3-32] along [5-4-10], in 75.9 Å² and 272 atoms; the film is strained by +4.3% and −1.3% in the plane and −0.1% along its normal", "values": {"valence_offset_eV": -2.66, "conduction_offset_eV": 1.74, "work_of_separation_J_per_m2": 0.33, "shortest_distance_across_A": 3.25, "interface_dipole_eV": -0.01, "alignment": "straddling (type I), with the lower conduction edge in MoSe₂ and the higher valence edge in MoSe₂"}, "standard_errors": {}, "definitions": {"valence_offset_eV": "The film's valence edge less the substrate's.", "conduction_offset_eV": "The film's conduction edge less the substrate's.", "work_of_separation_J_per_m2": "The energy to part the interface into two relaxed slabs, with the film still strained.", "shortest_distance_across_A": "The shortest distance between an atom of the substrate and one of the film.", "interface_dipole_eV": "How far joining raises the film's levels against the substrate's, from where a common vacuum level puts them."}, "search": ["the learned potential PET-MAD, with D3's dispersion, relaxed 32 placings, and has a work of separation of 0.38 J/m² for this one", "MoSe₂ ends, before relaxing and in one cell of its face, in Se, Mo at 1.7 Å", "BN ends, before relaxing and in one cell of its face, in BN, BN at 1.3 Å, BN at 2.6 Å"], "other_endings": [], "bonding": "shortest distance across 3.25 Å (N–Se, the film's atom first); contacts within 1.17 times their covalent radii and 0.7 Å of both atoms' shortest: none", "structure": {"cell_A": [[-1.655, 8.6, 0.0], [-8.275, -2.867, 0.0], [0.0, 0.0, 53.76]], "symbols": "Se Mo Se Se Mo Se Se Mo Se Se Mo Se Se Mo Se Se Mo Se Se Mo Se Se Mo Se Se Mo Se Se Mo Se Se Mo Se Se Mo Se Se Mo Se Se Mo Se Se Mo Se Se Mo Se Se Mo Se Se Mo Se Se Mo Se Se Mo Se Se Mo Se Se Mo Se Se Mo Se Se Mo Se Se Mo Se Se Mo Se Se Mo Se Se Mo Se Se Mo Se Se Mo Se Se Mo Se Se Mo Se B N B N B N B N B N B N B N B N B N B N B N B N B N B N B N B N B N B N B N B N B N B N B N B N B N B N B N B N B N B N B N B N B N B N B N B N B N B N B N B N B N B N B N B N B N B N B N B N B N B N B N B N B N B N B N B N B N B N B N B N B N B N B N B N B N B N B N B N B N B N B N B N B N B N B N B N B N B N B N B N B N B N B N B N B N B N B N B N", "substrate_atoms": 96, "positions_from_the_learned_potential_A": [[-4.96, 0.96, 7.46], [-6.62, 1.91, 9.11], [-4.96, 0.95, 10.76], [-6.62, 1.91, 14.04], [-4.96, 0.96, 15.7], [-6.62, 1.91, 17.36], [-4.96, 0.96, 20.61], [-6.62, 1.91, 22.27], [-4.96, 0.96, 23.93], [-6.62, 1.93, 27.21], [-4.96, 0.99, 28.87], [-6.62, 1.95, 30.52], [-6.62, 3.82, 7.46], [-8.27, 4.78, 9.11], [-6.62, 3.82, 10.76], [-8.27, 4.78, 14.04], [-6.62, 3.82, 15.7], [-8.27, 4.78, 17.36], [-6.62, 3.82, 20.61], [-8.27, 4.78, 22.27], [-6.62, 3.82, 23.93], [-8.28, 4.81, 27.19], [-6.63, 3.85, 28.84], [-8.28, 4.81, 30.48], [-1.65, 0.96, 7.46], [-3.31, 1.91, 9.11], [-1.65, 0.95, 10.76], [-3.31, 1.91, 14.04], [-1.66, 0.96, 15.7], [-3.31, 1.91, 17.36], [-1.66, 0.96, 20.61], [-3.31, 1.91, 22.27], [-1.66, 0.96, 23.93], [-3.31, 1.94, 27.21], [-1.65, 0.98, 28.86], [-3.31, 1.94, 30.53], [-3.31, 3.82, 7.46], [-4.96, 4.78, 9.11], [-3.31, 3.82, 10.76], [-4.96, 4.78, 14.04], [-3.31, 3.82, 15.7], [-4.96, 4.78, 17.36], [-3.31, 3.82, 20.61], [-4.96, 4.78, 22.27], [-3.31, 3.82, 23.93], [-4.97, 4.8, 27.19], [-3.32, 3.85, 28.86], [-4.98, 4.82, 30.49], [-4.96, 6.69, 7.46], [-4.96, -0.96, 9.11], [-4.96, 6.69, 10.76], [-4.96, -0.96, 14.04], [-4.96, 6.69, 15.7], [-4.96, -0.96, 17.36], [-4.96, 6.69, 20.61], [-4.96, -0.96, 22.27], [-4.96, 6.69, 23.93], [-4.97, -0.91, 27.2], [-4.97, 6.72, 28.84], [-4.96, -0.92, 30.5], [-6.62, -1.91, 7.46], [-8.27, -0.96, 9.11], [-6.62, -1.91, 10.76], [-8.27, -0.96, 14.04], [-6.62, -1.91, 15.7], [-8.27, -0.96, 17.36], [-6.62, -1.91, 20.61], [-8.27, -0.96, 22.27], [-6.62, -1.91, 23.93], [-8.28, -0.92, 27.2], [-6.62, -1.88, 28.84], [-8.26, -0.94, 30.52], [-8.27, 0.96, 7.46], [-1.65, 4.78, 9.11], [-8.27, 0.95, 10.76], [-1.66, 4.78, 14.04], [-8.27, 0.96, 15.7], [-1.66, 4.78, 17.36], [-8.27, 0.96, 20.61], [-1.66, 4.78, 22.27], [-8.27, 0.96, 23.93], [-1.66, 4.79, 27.2], [-8.28, 0.98, 28.87], [-1.67, 4.81, 30.5], [-1.65, 6.69, 7.46], [-3.31, 7.64, 9.11], [-1.65, 6.69, 10.76], [-3.31, 7.64, 14.04], [-1.66, 6.69, 15.7], [-3.31, 7.64, 17.36], [-1.66, 6.69, 20.61], [-3.31, 7.64, 22.27], [-1.66, 6.69, 23.93], [-3.31, 7.68, 27.19], [-1.66, 6.71, 28.84], [-3.31, 7.66, 30.5], [-5.81, 2.52, 46.09], [-5.48, 1.1, 46.3], [-4.54, 0.79, 45.1], [-3.37, 1.78, 45.09], [-2.47, 1.5, 43.76], [-5.42, 1.05, 43.78], [-4.55, 0.79, 42.51], [-3.35, 1.77, 42.51], [-5.99, 2.58, 41.24], [-5.42, 1.05, 41.24], [-4.55, 0.79, 39.96], [-3.35, 1.77, 39.96], [-2.48, 1.5, 38.69], [-5.42, 1.05, 38.69], [-4.55, 0.79, 37.41], [-3.35, 1.77, 37.41], [-2.47, 1.51, 36.18], [-5.42, 1.05, 36.15], [-4.54, 0.79, 34.83], [-3.38, 1.78, 34.85], [-2.3, 1.46, 33.84], [-5.48, 1.1, 33.62], [-9.32, 3.6, 46.09], [-9.0, 2.17, 46.3], [-8.06, 1.86, 45.1], [-6.89, 2.86, 45.09], [-5.99, 2.58, 43.76], [-8.94, 2.13, 43.78], [-8.06, 1.86, 42.51], [-6.87, 2.84, 42.51], [-9.51, 3.65, 41.24], [-8.94, 2.13, 41.24], [-8.06, 1.86, 39.96], [-6.87, 2.84, 39.96], [-5.99, 2.58, 38.69], [-8.94, 2.13, 38.69], [-8.06, 1.86, 37.41], [-6.87, 2.84, 37.41], [-5.99, 2.58, 36.17], [-8.94, 2.13, 36.15], [-8.06, 1.87, 34.84], [-6.89, 2.86, 34.84], [-5.81, 2.52, 33.84], [-9.0, 2.18, 33.63], [-6.43, 0.01, 46.09], [-6.1, -1.41, 46.3], [-5.16, -1.72, 45.1], [-3.99, -0.73, 45.09], [-3.09, -1.01, 43.76], [-6.04, -1.46, 43.78], [-5.17, -1.72, 42.51], [-3.97, -0.74, 42.51], [-6.61, 0.07, 41.24], [-6.04, -1.46, 41.24], [-5.17, -1.72, 39.96], [-3.97, -0.74, 39.96], [-3.1, -1.0, 38.69], [-6.04, -1.46, 38.69], [-5.17, -1.72, 37.41], [-3.97, -0.74, 37.41], [-3.09, -1.0, 36.17], [-6.04, -1.45, 36.15], [-5.16, -1.72, 34.83], [-4.0, -0.72, 34.83], [-4.57, 7.55, 33.84], [-6.12, -1.41, 33.63], [-1.67, 3.96, 46.09], [-1.34, 2.53, 46.3], [-8.68, -0.65, 45.1], [-7.51, 0.35, 45.09], [-6.61, 0.07, 43.76], [-1.28, 2.49, 43.78], [-8.68, -0.65, 42.51], [-7.49, 0.34, 42.51], [-1.86, 4.01, 41.24], [-1.28, 2.49, 41.24], [-8.68, -0.65, 39.96], [-7.49, 0.34, 39.96], [-6.61, 0.07, 38.69], [-1.28, 2.49, 38.69], [-8.68, -0.65, 37.41], [-7.49, 0.34, 37.41], [-6.61, 0.07, 36.17], [-1.28, 2.49, 36.15], [-8.68, -0.64, 34.83], [-7.51, 0.35, 34.84], [-6.43, 0.02, 33.84], [-1.35, 2.54, 33.62], [-5.18, 5.03, 46.09], [-4.86, 3.61, 46.3], [-3.92, 3.3, 45.1], [-2.75, 4.29, 45.09], [-1.85, 4.01, 43.76], [-4.8, 3.56, 43.78], [-3.92, 3.29, 42.51], [-2.73, 4.28, 42.51], [-5.37, 5.09, 41.24], [-4.8, 3.56, 41.24], [-3.92, 3.29, 39.96], [-2.73, 4.28, 39.96], [-1.86, 4.01, 38.69], [-4.8, 3.56, 38.69], [-3.92, 3.29, 37.41], [-2.73, 4.28, 37.41], [-1.85, 4.01, 36.17], [-4.8, 3.57, 36.15], [-3.93, 3.3, 34.83], [-2.76, 4.3, 34.83], [-1.67, 3.96, 33.84], [-4.87, 3.6, 33.62], [-8.7, 6.1, 46.09], [-8.38, 4.68, 46.3], [-7.44, 4.37, 45.1], [-6.27, 5.36, 45.09], [-5.37, 5.08, 43.76], [-8.32, 4.64, 43.78], [-7.44, 4.37, 42.51], [-6.25, 5.35, 42.51], [-7.23, -2.44, 41.24], [-8.32, 4.64, 41.24], [-7.44, 4.37, 39.96], [-6.25, 5.35, 39.96], [-5.37, 5.09, 38.69], [-8.32, 4.64, 38.69], [-7.44, 4.37, 37.41], [-6.25, 5.35, 37.41], [-5.37, 5.09, 36.17], [-8.32, 4.64, 36.16], [-7.44, 4.37, 34.84], [-6.27, 5.36, 34.84], [-5.19, 5.03, 33.84], [-8.38, 4.69, 33.64], [-2.29, 1.45, 46.09], [-1.97, 0.02, 46.3], [-1.02, -0.29, 45.1], [-8.13, -2.16, 45.09], [-7.23, -2.44, 43.76], [-1.9, -0.02, 43.78], [-1.03, -0.29, 42.51], [-8.11, -2.17, 42.51], [-2.48, 1.5, 41.24], [-1.9, -0.02, 41.24], [-1.03, -0.29, 39.96], [-8.11, -2.17, 39.96], [-7.23, -2.44, 38.69], [-1.9, -0.02, 38.69], [-1.03, -0.29, 37.41], [-8.11, -2.17, 37.41], [-7.23, -2.44, 36.17], [-1.9, -0.02, 36.15], [-1.03, -0.27, 34.82], [-8.13, -2.16, 34.83], [-8.71, 6.11, 33.84], [-1.98, 0.03, 33.62], [-4.56, 7.54, 46.09], [-4.24, 6.11, 46.3], [-3.3, 5.8, 45.1], [-2.13, 6.8, 45.09], [-9.51, 3.65, 43.76], [-4.18, 6.07, 43.78], [-3.3, 5.8, 42.51], [-2.11, 6.79, 42.51], [-3.1, -1.0, 41.24], [-4.18, 6.07, 41.24], [-3.3, 5.8, 39.96], [-2.11, 6.79, 39.96], [-9.51, 3.65, 38.69], [-4.18, 6.07, 38.69], [-3.3, 5.8, 37.41], [-2.11, 6.79, 37.41], [-9.51, 3.65, 36.17], [-4.18, 6.07, 36.14], [-3.31, 5.81, 34.83], [-2.14, 6.8, 34.83], [-9.33, 3.61, 33.84], [-4.25, 6.12, 33.62]], "relaxed_positions_A": [[-4.96, 0.96, 7.46], [-6.62, 1.91, 9.11], [-4.96, 0.95, 10.76], [-6.62, 1.91, 14.04], [-4.96, 0.96, 15.7], [-6.62, 1.91, 17.36], [-4.96, 0.96, 20.61], [-6.62, 1.91, 22.27], [-4.96, 0.96, 23.93], [-6.62, 1.91, 27.15], [-4.96, 0.96, 28.81], [-6.62, 1.93, 30.46], [-6.62, 3.82, 7.46], [-8.27, 4.78, 9.11], [-6.62, 3.82, 10.76], [-8.27, 4.78, 14.04], [-6.62, 3.82, 15.7], [-8.27, 4.78, 17.36], [-6.62, 3.82, 20.61], [-8.27, 4.78, 22.27], [-6.62, 3.82, 23.93], [-8.27, 4.78, 27.13], [-6.62, 3.83, 28.79], [-8.27, 4.78, 30.43], [-1.65, 0.96, 7.46], [-3.31, 1.91, 9.11], [-1.65, 0.95, 10.76], [-3.31, 1.91, 14.04], [-1.66, 0.96, 15.7], [-3.31, 1.91, 17.36], [-1.66, 0.96, 20.61], [-3.31, 1.91, 22.27], [-1.66, 0.96, 23.93], [-3.31, 1.91, 27.16], [-1.65, 0.96, 28.81], [-3.31, 1.91, 30.48], [-3.31, 3.82, 7.46], [-4.96, 4.78, 9.11], [-3.31, 3.82, 10.76], [-4.96, 4.78, 14.04], [-3.31, 3.82, 15.7], [-4.96, 4.78, 17.36], [-3.31, 3.82, 20.61], [-4.96, 4.78, 22.27], [-3.31, 3.82, 23.93], [-4.96, 4.78, 27.14], [-3.32, 3.82, 28.81], [-4.98, 4.79, 30.44], [-4.96, 6.69, 7.46], [-4.96, -0.96, 9.11], [-4.96, 6.69, 10.76], [-4.96, -0.96, 14.04], [-4.96, 6.69, 15.7], [-4.96, -0.96, 17.36], [-4.96, 6.69, 20.61], [-4.96, -0.96, 22.27], [-4.96, 6.69, 23.93], [-4.96, -0.94, 27.14], [-4.96, 6.69, 28.79], [-4.95, -0.96, 30.46], [-6.62, -1.91, 7.46], [-8.27, -0.96, 9.11], [-6.62, -1.91, 10.76], [-8.27, -0.96, 14.04], [-6.62, -1.91, 15.7], [-8.27, -0.96, 17.36], [-6.62, -1.91, 20.61], [-8.27, -0.96, 22.27], [-6.62, -1.91, 23.93], [-8.28, -0.95, 27.15], [-6.61, -1.9, 28.8], [-8.26, -0.96, 30.47], [-8.27, 0.96, 7.46], [-1.65, 4.78, 9.11], [-8.27, 0.95, 10.76], [-1.66, 4.78, 14.04], [-8.27, 0.96, 15.7], [-1.66, 4.78, 17.36], [-8.27, 0.96, 20.61], [-1.66, 4.78, 22.27], [-8.27, 0.96, 23.93], [-1.66, 4.77, 27.15], [-8.28, 0.96, 28.81], [-1.67, 4.78, 30.45], [-1.65, 6.69, 7.46], [-3.31, 7.64, 9.11], [-1.65, 6.69, 10.76], [-3.31, 7.64, 14.04], [-1.66, 6.69, 15.7], [-3.31, 7.64, 17.36], [-1.66, 6.69, 20.61], [-3.31, 7.64, 22.27], [-1.66, 6.69, 23.93], [-3.31, 7.65, 27.14], [-1.66, 6.69, 28.79], [-3.3, 7.63, 30.45], [-5.81, 2.52, 46.13], [-5.49, 1.1, 46.35], [-4.54, 0.79, 45.14], [-3.38, 1.78, 45.13], [-2.48, 1.5, 43.8], [-5.42, 1.06, 43.82], [-4.55, 0.79, 42.55], [-3.36, 1.77, 42.55], [-6.0, 2.58, 41.28], [-5.42, 1.06, 41.28], [-4.55, 0.79, 40.01], [-3.36, 1.77, 40.01], [-2.48, 1.51, 38.73], [-5.42, 1.06, 38.73], [-4.55, 0.79, 37.46], [-3.36, 1.77, 37.46], [-2.48, 1.5, 36.2], [-5.42, 1.05, 36.19], [-4.54, 0.79, 34.86], [-3.38, 1.79, 34.88], [-2.31, 1.46, 33.86], [-5.48, 1.09, 33.66], [-9.33, 3.6, 46.13], [-9.0, 2.18, 46.35], [-8.06, 1.87, 45.14], [-6.9, 2.86, 45.13], [-5.99, 2.58, 43.8], [-8.94, 2.13, 43.82], [-8.07, 1.86, 42.55], [-6.87, 2.85, 42.55], [-9.51, 3.66, 41.28], [-8.94, 2.13, 41.28], [-8.07, 1.86, 40.01], [-6.87, 2.85, 40.01], [-6.0, 2.58, 38.73], [-8.94, 2.13, 38.73], [-8.07, 1.86, 37.46], [-6.87, 2.85, 37.46], [-5.99, 2.58, 36.2], [-8.94, 2.13, 36.2], [-8.05, 1.87, 34.86], [-6.89, 2.86, 34.88], [-5.82, 2.52, 33.85], [-9.0, 2.17, 33.67], [-6.43, 0.02, 46.13], [-6.11, -1.41, 46.35], [-5.16, -1.72, 45.14], [-4.0, -0.72, 45.13], [-3.1, -1.0, 43.8], [-6.04, -1.45, 43.82], [-5.17, -1.72, 42.55], [-3.98, -0.74, 42.55], [-6.62, 0.07, 41.28], [-6.05, -1.45, 41.28], [-5.17, -1.72, 40.01], [-3.98, -0.74, 40.01], [-3.1, -1.0, 38.73], [-6.05, -1.45, 38.73], [-5.17, -1.72, 37.46], [-3.98, -0.74, 37.46], [-3.1, -1.01, 36.2], [-6.04, -1.45, 36.19], [-5.16, -1.72, 34.86], [-4.0, -0.73, 34.87], [-4.58, 7.54, 33.86], [-6.11, -1.41, 33.66], [-1.67, 3.96, 46.13], [-1.35, 2.53, 46.35], [-8.68, -0.64, 45.14], [-7.52, 0.35, 45.13], [-6.61, 0.07, 43.8], [-1.29, 2.49, 43.82], [-8.69, -0.64, 42.55], [-7.49, 0.34, 42.55], [-1.86, 4.01, 41.28], [-1.29, 2.49, 41.28], [-8.69, -0.64, 40.01], [-7.49, 0.34, 40.01], [-6.62, 0.07, 38.73], [-1.29, 2.49, 38.73], [-8.69, -0.64, 37.46], [-7.49, 0.34, 37.46], [-6.61, 0.07, 36.2], [-1.29, 2.48, 36.19], [-8.68, -0.64, 34.86], [-7.51, 0.35, 34.87], [-6.44, 0.02, 33.86], [-1.35, 2.53, 33.66], [-5.19, 5.03, 46.13], [-4.87, 3.61, 46.35], [-3.92, 3.3, 45.14], [-2.76, 4.29, 45.13], [-1.86, 4.01, 43.8], [-4.8, 3.56, 43.82], [-3.93, 3.3, 42.55], [-2.74, 4.28, 42.55], [-5.38, 5.09, 41.28], [-4.8, 3.56, 41.28], [-3.93, 3.3, 40.01], [-2.74, 4.28, 40.01], [-1.86, 4.01, 38.73], [-4.8, 3.56, 38.73], [-3.93, 3.3, 37.46], [-2.74, 4.28, 37.46], [-1.85, 4.01, 36.2], [-4.8, 3.56, 36.19], [-3.92, 3.3, 34.85], [-2.76, 4.3, 34.88], [-1.68, 3.96, 33.86], [-4.87, 3.6, 33.65], [-8.71, 6.11, 46.13], [-8.38, 4.68, 46.35], [-7.44, 4.37, 45.14], [-6.27, 5.37, 45.13], [-5.37, 5.09, 43.8], [-8.32, 4.64, 43.82], [-7.45, 4.37, 42.55], [-6.25, 5.36, 42.55], [-7.24, -2.44, 41.28], [-8.32, 4.64, 41.28], [-7.45, 4.37, 40.01], [-6.25, 5.36, 40.01], [-5.38, 5.09, 38.73], [-8.32, 4.64, 38.73], [-7.45, 4.37, 37.46], [-6.25, 5.36, 37.46], [-5.37, 5.09, 36.2], [-8.32, 4.64, 36.2], [-7.43, 4.37, 34.86], [-6.27, 5.36, 34.88], [-5.2, 5.03, 33.85], [-8.38, 4.68, 33.68], [-2.29, 1.45, 46.13], [-1.97, 0.03, 46.35], [-1.03, -0.28, 45.14], [-8.14, -2.16, 45.13], [-7.23, -2.44, 43.8], [-1.91, -0.02, 43.82], [-1.03, -0.29, 42.55], [-8.11, -2.17, 42.55], [-2.48, 1.51, 41.28], [-1.91, -0.02, 41.28], [-1.03, -0.29, 40.01], [-8.11, -2.17, 40.01], [-7.24, -2.44, 38.73], [-1.91, -0.02, 38.73], [-1.03, -0.29, 37.46], [-8.11, -2.17, 37.46], [-7.23, -2.44, 36.2], [-1.91, -0.03, 36.19], [-1.03, -0.28, 34.86], [-8.14, -2.16, 34.87], [-8.71, 6.11, 33.87], [-1.97, 0.03, 33.66], [-4.57, 7.54, 46.13], [-4.24, 6.12, 46.35], [-3.3, 5.81, 45.14], [-2.14, 6.8, 45.13], [-9.51, 3.65, 43.8], [-4.18, 6.07, 43.82], [-3.31, 5.81, 42.55], [-2.11, 6.79, 42.55], [-3.1, -1.0, 41.28], [-4.18, 6.07, 41.28], [-3.31, 5.81, 40.01], [-2.11, 6.79, 40.01], [-9.51, 3.66, 38.73], [-4.18, 6.07, 38.73], [-3.31, 5.81, 37.46], [-2.11, 6.79, 37.46], [-9.5, 3.66, 36.2], [-4.18, 6.07, 36.19], [-3.3, 5.81, 34.85], [-2.14, 6.8, 34.88], [-9.33, 3.6, 33.87], [-4.25, 6.12, 33.65]], "largest_force_eV_per_A": 0.224}, "run_times": ["structure search with the learned potential PET-MAD and D3 (272 atoms): 1,151 s on 16 vCPUs (AMD EPYC).", "r²SCAN+rVV10 potentials and edges of a bulk crystal in our DFT code, 2 runs (2 to 6 atoms): 5 s each on 16 vCPUs (AMD EPYC).", "HSE06 band edges of a bulk crystal in our DFT code, 2 runs (2 to 6 atoms): 6 to 9 s each on 16 vCPUs (AMD EPYC).", "r²SCAN+rVV10 relaxation of a slab in our DFT code, 3 runs (96 to 272 atoms): 67 to 1,206 s each on 16 vCPUs (AMD EPYC).", "r²SCAN+rVV10 single point of a slab in our DFT code (272 atoms): 268 s on 60 vCPUs (AMD EPYC).", "r²SCAN+rVV10 single point of a slab in our DFT code, 2 runs (96 to 176 atoms): 108 to 145 s each on 16 vCPUs (AMD EPYC)."]}